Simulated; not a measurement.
{"formula": "CsAsIF3", "space_group": "C2/m", "property": "orbital make-up of the electronic states", "method": {"name": "r²SCAN, with Löwdin's projections of the states", "program": "our DFT code", "known_error": "In our tests on 61 crystals, our DFT code and VASP agreed within 0.05 eV on a centre and 1 point on a share nine times in ten, but another choice of orbitals often changes a share by 10 to 60% of itself, and typically moves a centre by 0.1 eV, or by 0.3 for an early metal's d and 0.7 for a metal's p."}, "notes": ["Our DFT code projects the states on free atoms' orbitals, made orthogonal by Löwdin's method, and our own script averages over energy, so counts and shares are approximate.", "A shell's centre is the mean energy of the middle 80% of its filled states, over all its element's atoms, and its marks are the means around their 10% and 90% points. Its count includes its share of the bonds, so a formally empty shell has one too.", "What a shell has below the lowest energy that is counted, as in the 2s bands of N, O and F, is left out, so its count can be short.", "Energies are from the valence-band top, and states are counted down to −12 eV, or −17 for Cs 5p and As 4s. A shell may have gaps between its marks, so its centre is a mean and needn't be a level. Weight in a distant band can pull a mark far out, and the centre too.", "The shares of the highest filled and the lowest empty state are means over any states that are degenerate with them. Those within 0.3 eV can differ, since a flatter band nearby can outweigh that state.", "The rest of the states lies in shells that aren't named, such as most elements' outer s, or in no orbital, as between the atoms. Most metals' empty p shells aren't projected on, so their neighbours' counts and shares take in part of that weight.", "The empty d shell of Cs isn't projected on, so the other atoms' shares take in part of that weight.", "These states are calculated without spin–orbit coupling, which would split Cs 5p and I 5p.", "The remaining notes are on the crystal's structure and ground state.", "The gap of a halide in r²SCAN is typically 25 to 35% too narrow, by our tests.", "With spin–orbit coupling a gap in r²SCAN is usually too narrow, so it needn't be nearer the real one than the gap without."], "caution": "The crystal's structure or ground state is in some doubt; see the notes after the results.", "structure": {"cell": {"a": 15.815, "b": 5.339, "c": 9.008, "beta": 122.59}, "sites": [["Cs", "4i", 0.0776, 0, 0.3145], ["As", "4i", 0.3092, 0, 0.894], ["I", "4i", 0.3472, 0, 0.293], ["F", "4i", 0.3076, 0, 0.6932], ["F", "8j", 0.0974, 0.2654, 0.0198]], "relaxed_in": "r²SCAN", "starting_structure": "a guess, made by putting other elements into another crystal's structure, and relaxing or resizing it with learned potentials"}, "values": {"filled_shells": {"Cs 5p": {"electrons_per_atom": 6.0, "centre_eV": -7.4, "lower_mark_eV": -7.6, "upper_mark_eV": -6.5}, "As 4s": {"electrons_per_atom": 1.6, "centre_eV": -8.43, "lower_mark_eV": -11.6, "upper_mark_eV": -2.1}, "As 4p": {"electrons_per_atom": 1.5, "centre_eV": -5.45, "lower_mark_eV": -7.6, "upper_mark_eV": -1.6}, "I 5p": {"electrons_per_atom": 5.5, "centre_eV": -0.89, "lower_mark_eV": -1.7, "upper_mark_eV": -0.3}, "F 2p": {"electrons_per_atom": 5.6, "centre_eV": -5.32, "lower_mark_eV": -7.9, "upper_mark_eV": -4.0}}, "shares_within_0.3_eV_of_the_valence_band_top_percent": {"I 5p": 86, "As 4s": 7, "F 2p": 4, "As 4p": 2, "the rest": 1}, "shares_within_0.3_eV_of_the_conduction_band_bottom_percent": {"As 4p": 61, "F 2p": 12, "I 5p": 6, "the rest": 22}, "shares_of_the_highest_filled_state_percent": {"I 5p": 88, "As 4s": 7, "F 2p": 4, "As 4p": 1, "the rest": 1}, "shares_of_the_lowest_empty_state_percent": {"As 4p": 62, "F 2p": 11, "I 5p": 6, "the rest": 21}}, "ground_state": {"method": "r²SCAN", "program": "our DFT code", "energy_above_hull_meV_per_atom": 0, "magnetic_order": "none"}, "notes_on_the_results": {"notes": ["The highest energy at which Cs 5p holds most of the states is −7.28 eV, and the next band begins 0.25 eV above that.", "The remaining notes are on the crystal's structure and ground state.", "The crystal's relaxation moved far from the starting structure.", "The crystal's relaxation began in space group P-1 with 12 atoms in the primitive cell, and ended within 0.03 Å of the higher symmetry of space group C2/m."]}, "run_times": {"this_property": ["Our DFT code, r²SCAN single point with density of states (12 atoms, 80 k-points, 704-point k-mesh for the density of states): 26 s on 16 vCPUs (AMD EPYC)."]}}